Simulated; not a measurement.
{"formula": "ScHf2Rh5", "space_group": "Pbam", "property": "Bader charges", "method": {"name": "r²SCAN, with Bader's analysis of the density", "program": "our DFT code", "known_error": "In our tests on over 100 crystals, our DFT code's and VASP's mean charges of an element differed by 0.01 e in the median, and by about 0.3 e at most, in perchlorates, where our DFT code's match a calculation with all the electrons."}, "notes": ["Sites are numbered by element in the order of the structure's list, and are given only where an element's atoms differ by 0.05 e or more.", "A Bader charge is not an oxidation state: in a salt it's usually smaller, and in an alloy it also counts how the atoms share the space.", "Our own script averages the atoms' charges, and gives any maximum of the density on a bond between two like atoms of a non-metal or metalloid to those atoms.", "Electrons between the atoms, as in an electride, count as an atom's unless the density has a maximum there.", "The values leave out spin–orbit coupling."], "structure": {"cell": {"a": 5.542, "b": 10.837, "c": 4.232}, "sites": [["Sc", "2a", 0, 0, 0], ["Hf", "4h", 0.1584, 0.3556, 0.5], ["Rh", "2c", 0, 0.5, 0], ["Rh", "4g", 0.0949, 0.7541, 0], ["Rh", "4h", 0.182, 0.1086, 0.5]], "relaxed_in": "r²SCAN", "starting_structure": "a guess, made by putting other elements into another crystal's structure, and relaxing or resizing it with learned potentials"}, "values": {"mean_charges_e": {"Sc": 1.56, "Hf": 1.71, "Rh": -0.99}, "charges_of_unlike_sites_e": {"Rh1": -1.01, "Rh2": -0.87, "Rh3": -1.11}, "mean_basin_volumes_Å3": {"Sc": 9.4, "Hf": 12.5, "Rh": 18.5}}, "ground_state": {"method": "r²SCAN", "program": "our DFT code", "energy_above_hull_meV_per_atom": 18, "magnetic_order": "none"}, "run_times": {"this_property": ["Our DFT code, r²SCAN single point with Bader charges (16 atoms, 378 k-points): 15 s on 16 vCPUs (AMD EPYC)."]}}